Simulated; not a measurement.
{"film": "amorphous In–Ga–Zn oxide (In:Ga:Zn = 2:3:1)", "defect": "an oxygen vacancy", "series": "Oxygen vacancies in amorphous In–Ga–Zn oxide (In:Ga:Zn = 2:3:1), from site to site", "method": "Plane-wave PAW DFT in our DFT code, at the one k-point (¼, ¼, ¼) and at the film's own fixed lattice. r²SCAN found the structures, with the middle of a smooth cutoff at 330 eV in the searches and then at 540 eV. HSE06, DD-PBE0 and HISS are single points at those structures, at 510 eV. DD-PBE0 has 1/ε∞ = 0.282 of exact exchange, by the film's calculated ε∞, and HISS is a double range-separated hybrid. An even number of electrons was relaxed without spin, and then tested for a lower magnetic state in r²SCAN, but in the hybrids only at saddles with a narrow gap. \"HSE06, relaxed\" is no single point, but has each structure converged again in HSE06. At each charge DFT relaxed starting structures about the site, and for a full shell that stayed there a learned potential proposed more. The lowest form at the site was taken, which needn't be the lowest in the cell. Where hops were searched, it then settled, step by step, into any lower minimum that it reaches with its electrons kept, either over less than 0.2 eV or, if that minimum is no hop away, by a way no higher than its lowest hop. Values are for the settled form unless they say otherwise. A vacancy lies at that O site of the perfect film which is left over when all O are matched to those by the least movement, so it can move while trapped electrons stay on some of the same metals. An ionised one often settles at another site, and its main level then includes that move. Annealing, which wasn't done, would let an ionised one find lower sites and the glass close up further about it, and so raise its levels. A hop moves an O or H by over 1.5 Å to another site, or changes what an H is bonded to. It keeps any trapped electrons at every minimum and saddle on its way, and in r²SCAN has a barrier back of at least 0.15 eV. Its barrier is r²SCAN's highest saddle over the start, with no zero-point energy or correction for images. Where it has several, those within 0.1 eV of that one were tested too, and some lower ones, as where its prefactor is large. Its rate adds the waiting time over any of them that lengthens the wait by a quarter or more in some method. An untested one may still be the slowest. A rate is along that one way, and counts no time in any minimum but the start. A hop's end may fall further. A single hop may be undone, so these aren't the activation energies of diffusion. Climbing-image nudged elastic bands (NEBs) ran towards the likeliest neighbouring minima. A saddle was sought at each hump, and any that converged was relaxed down both sides, until saddles, or NEBs with no hump, joined the two ends, or a few rounds had run. The lowest hops found are given, with each sort of end in turn. Rates are from harmonic transition-state theory with quantum modes and no thermal expansion, times Skodje and Truhlar's tunnelling factor for a parabolic barrier. A prefactor is one saddle's rate divided by exp(−barrier/kT), so it includes the zero-point energy, which the barrier leaves out. Every method's rate has r²SCAN's prefactor, in which any other mode within 15 cm⁻¹ of zero counts as 15. The modes are the whole cell's, at the lower cutoff. Structures and charges are r²SCAN's. In, Ga and Zn count as bonded to O within 2.65, 2.35 and 2.5 Å, and to H within 2.45, 2.2 and 2.25. A bond to O is broken or made if it passes that by 0.15 Å on both sides. Coordinates are in Å from the O, the vacant site, the H or the middle of two H.", "film's_making": "The film is modelled by 8 cubic, periodic and stoichiometric cells of 174 atoms, with no surface and no hydrogen of their own. A learned potential cooled each from a melt, at 10 K/ps from 1,900 to 700 K, at no pressure. r²SCAN relaxed the cells to zero pressure, though a cube keeps a shear stress of about 1 GPa, and aged them: it put a vacancy (neutral, and +2) or a proton at each O, or a hydride beside each metal atom, relaxed, undid that and relaxed again, and kept any form that was over 0.04 eV lower with no O–O or metal–metal bond. A wider search can still find lower ones. A sputtered or ALD film isn't made so, and its structure may differ.", "known_errors": "At 34 sites r²SCAN's search was repeated with twice the effort and another seed. Of their 50 lowest barriers, 37 stayed within 0.05 eV. The rest moved by a median of 24%, and three several-fold, mostly as the defect began in another form. At the full cutoff and with opposite finite differences, 12 hops' r²SCAN prefactors moved by 0.08 of a decade (root mean square; 20%), but the harmonic approximation itself wasn't tested. Converged again in cells eight times as large, in r²SCAN at the lower cutoff, 61 barriers moved by 0.10 eV (root mean square; 12% of their mean), and most where the defect rearranges the film widely. Nine more had saddles whose filled level lay over r²SCAN's conduction edge or within 0.3 eV of it, and at least four of those ionised. Even with their electrons kept at the defect, the nine fell by 25% on average (17% in HSE06 at those structures), and two by over 75%. At the same structures, 31 r²SCAN barriers differed in VASP by 0.05 eV (root mean square; 6%). Against the RPA at the same structures, 36 barriers of defects with H were on average 12% lower in r²SCAN, and 7 to 8% in HSE06 and DD-PBE0, while HISS's scattered by 12%. For 24 of bare vacancies, the root mean square difference was 5% in HSE06 and DD-PBE0, 10% in r²SCAN and 14% in HISS. ", "lab_check": "We found no measured barrier or rate that is known to be this defect's, so these values are unchecked. Models of films' anneals and transistors' drift that were built on like calculations have missed their tests against measurements.", "cell": {"atoms": "In24 Ga36 Zn12 O102", "side_Å": 13.04, "film's_density_g/cm³": 5.81}, "site": "cell 4, site 146 (In2Ga2), an O that was chosen at random, apart from its cell's others", "charges": [{"charge": "+2", "start": {"vacant_O_site_in_the_perfect_film,_which_isn't_the_chosen_one": {"its_metals_(and_how_many_O_each_has)": "Ga at 1.94 Å (6 O), Ga at 2.00 Å (5 O), In at 2.10 Å (5 O), In at 2.33 Å (5 O)", "Bader_charge_e": -1.3, "electron's_potential_energy_over_the_mean_at_O_eV": -0.03}}, "search": "31 relaxations at neighbouring places, 77 NEBs and 84 saddles, after pooling with another search in this cell", "hops": [{"hop": "the vacancy moves", "saddles_on_the_way": 2, "film's_change": {"furthest_move": "Zn by 1.74 Å", "move_over_0.5_Å": "2 Zn, 6 O and 1 In", "bonds_broken": "3 In–O, 1 Ga–O and 2 Zn–O", "bonds_made": "1 In–O, 1 Ga–O and 3 Zn–O"}, "saddle": {"its_unstable_mode_moves_most": "O", "moving_O's_metals": "Zn at 1.93 Å (4 O), In at 2.21 Å (5 O), In at 2.22 Å (6 O)", "atoms_within_3.5_Å_of_the_moving_O_xyz": "O 0.00 0.00 0.00; Zn -1.44 0.90 0.91; In 1.47 -1.33 -0.97; In 0.71 -0.66 1.99; Ga -0.89 0.64 -2.11; O 0.44 -0.61 -2.57; O -0.57 -2.60 1.00; O 2.26 -1.52 0.93; O 0.03 2.22 -1.99; O -2.84 -0.64 0.77; O -0.36 0.91 2.85; O -2.64 1.02 -1.40; O -1.72 2.75 0.81; Ga -2.34 -2.47 0.78", "imaginary_wavenumber_cm⁻¹": 85}, "end": {"metals_about_the_emptied_site": "Ga3"}, "end_over_the_start_eV": {"r²SCAN": 0.52, "HSE06": 0.32, "DD-PBE0": 0.28, "HISS": 0.14, "HSE06, relaxed": 0.38}, "barrier_eV": {"r²SCAN": 0.71, "HSE06": 0.6, "DD-PBE0": 0.58, "HISS": 0.48, "HSE06, relaxed": 0.66}, "barrier's_range_across_methods": {"eV": 0.24, "percent_of_their_mean": 39}, "zero-point_change_eV": 0.02, "other_saddles_that_slow_it": [{"over_r²SCAN's_highest_eV": {"r²SCAN": -0.27, "HSE06": -0.18, "DD-PBE0": -0.16, "HISS": -0.07}, "imaginary_wavenumber_cm⁻¹": 56, "zero-point_change_eV": 0.0, "prefactor_THz": {"100 °C": 3.1, "250 °C": 3.2, "400 °C": 3.3}}], "rates": {"100 °C": {"prefactor_THz": 4.1, "log10_of_the_rate_per_second": {"r²SCAN": 3.0, "HSE06": 4.5, "DD-PBE0": 4.8, "HISS": 6.1, "HSE06, relaxed": 3.8}, "range_in_decades": 3.1}, "250 °C": {"prefactor_THz": 4.9, "log10_of_the_rate_per_second": {"r²SCAN": 5.8, "HSE06": 6.9, "DD-PBE0": 7.1, "HISS": 8.0, "HSE06, relaxed": 6.4}, "range_in_decades": 2.2}, "400 °C": {"prefactor_THz": 5.4, "log10_of_the_rate_per_second": {"r²SCAN": 7.4, "HSE06": 8.2, "DD-PBE0": 8.4, "HISS": 9.0, "HSE06, relaxed": 7.8}, "range_in_decades": 1.6}}, "notes": ["Its rates count the other saddle given too, while the barrier and the prefactor beside them are those of r²SCAN's highest alone. A height over it is from single points at both saddles, as the search left them, with spin tested only at a narrow gap. Relaxed HSE06 takes HSE06's."]}, {"hop": "the vacancy moves", "saddles_on_the_way": 4, "film's_change": {"furthest_move": "O by 1.93 Å", "move_over_0.5_Å": "7 O, 2 Zn, 1 Ga and 1 In", "bonds_broken": "2 In–O, 1 Ga–O and 2 Zn–O", "bonds_made": "2 Ga–O and 5 Zn–O"}, "saddle": {"its_unstable_mode_moves_most": "O", "moving_O's_metals": "Zn at 1.84 Å (4 O), In at 1.96 Å (5 O)", "atoms_within_3.5_Å_of_the_moving_O_xyz": "O 0.00 0.00 0.00; Zn -1.82 0.09 -0.24; In 1.05 -1.32 0.99; O -2.05 1.85 -0.97; O 0.31 -0.59 3.00; O 2.39 -2.10 -0.49; O -2.64 -1.64 -0.88; Zn -1.72 -0.32 2.74; Zn -0.61 2.58 -1.99; O 1.87 2.12 1.85; O 1.00 3.06 -1.12; O -3.13 0.03 1.38; O 0.19 1.24 -3.26", "imaginary_wavenumber_cm⁻¹": 92}, "end": {"metals_about_the_emptied_site": "In2GaZn"}, "end_over_the_start_eV": {"r²SCAN": 0.35, "HSE06": 0.02, "DD-PBE0": -0.07, "HISS": -0.37, "HSE06, relaxed": 0.07}, "barrier_eV": {"r²SCAN": 0.8, "HSE06": 0.51, "DD-PBE0": 0.43, "HISS": 0.18, "HSE06, relaxed": 0.56}, "barrier's_range_across_methods": {"eV": 0.62, "percent_of_their_mean": 126}, "zero-point_change_eV": 0.08, "other_saddles_that_slow_it": [{"over_r²SCAN's_highest_eV": {"r²SCAN": -0.23, "HSE06": -0.05, "DD-PBE0": -0.02, "HISS": 0.12}, "imaginary_wavenumber_cm⁻¹": 118, "zero-point_change_eV": 0.04, "prefactor_THz": {"100 °C": 3.7, "250 °C": 4.8, "400 °C": 5.4}}, {"over_r²SCAN's_highest_eV": {"r²SCAN": -0.36, "HSE06": -0.09, "DD-PBE0": -0.02, "HISS": 0.23}, "imaginary_wavenumber_cm⁻¹": 56, "zero-point_change_eV": 0.0, "prefactor_THz": {"100 °C": 3.1, "250 °C": 3.2, "400 °C": 3.3}}], "rates": {"100 °C": {"prefactor_THz": 2.3, "log10_of_the_rate_per_second": {"r²SCAN": 1.5, "HSE06": 5.5, "DD-PBE0": 6.2, "HISS": 7.0, "HSE06, relaxed": 4.8}, "range_in_decades": 5.5}, "250 °C": {"prefactor_THz": 3.9, "log10_of_the_rate_per_second": {"r²SCAN": 4.9, "HSE06": 7.6, "DD-PBE0": 8.0, "HISS": 8.6, "HSE06, relaxed": 7.1}, "range_in_decades": 3.7}, "400 °C": {"prefactor_THz": 5.0, "log10_of_the_rate_per_second": {"r²SCAN": 6.7, "HSE06": 8.7, "DD-PBE0": 9.0, "HISS": 9.4, "HSE06, relaxed": 8.3}, "range_in_decades": 2.8}}, "notes": ["Its rates count the other saddles given too, while the barrier and the prefactor beside them are those of r²SCAN's highest alone. A height over it is from single points at both saddles, as the search left them, with spin tested only at a narrow gap. Relaxed HSE06 takes HSE06's."]}, {"hop": "the vacancy moves", "saddles_on_the_way": 7, "at_the_highest": "a rearrangement on the way", "film's_change": {"furthest_move": "Zn by 1.68 Å", "move_over_0.5_Å": "3 Zn, 14 O, 3 Ga and 2 In", "bonds_broken": "8 In–O, 5 Ga–O and 3 Zn–O", "bonds_made": "5 In–O, 2 Ga–O and 5 Zn–O"}, "saddle": {"its_unstable_mode_moves_most": "O", "moving_O's_metals": "Ga at 1.86 Å (5 O), In at 2.10 Å (4 O)", "atoms_within_3.5_Å_of_the_moving_O_xyz": "O 0.00 0.00 0.00; Ga -0.12 -1.57 -0.99; In 1.39 1.25 0.96; In 0.38 1.66 -2.05; O 1.70 -2.06 -0.58; In -0.32 -1.58 2.29; O -1.55 1.97 -1.32; In -2.03 1.64 1.12; O -0.20 2.53 1.33; O -2.04 -1.44 -1.62; O -1.65 0.06 2.56; O 1.93 2.32 -0.69; Zn -2.19 0.40 -2.31; O -0.66 -3.20 -0.25; O 2.06 0.25 -2.69; Ga 2.87 -1.10 -1.60; O -3.44 0.22 0.31", "imaginary_wavenumber_cm⁻¹": 136}, "end": {"metals_about_the_emptied_site": "In3Ga"}, "end_over_the_start_eV": {"r²SCAN": 1.07, "HSE06": 0.77, "DD-PBE0": 0.69, "HISS": 0.34, "HSE06, relaxed": 0.77}, "barrier_eV": {"r²SCAN": 1.47, "HSE06": 1.25, "DD-PBE0": 1.2, "HISS": 0.96, "HSE06, relaxed": 1.32}, "barrier's_range_across_methods": {"eV": 0.51, "percent_of_their_mean": 41}, "zero-point_change_eV": 0.06, "other_saddles_that_slow_it": [{"over_r²SCAN's_highest_eV": {"r²SCAN": -0.16, "HSE06": -0.17, "DD-PBE0": -0.18, "HISS": -0.19}, "imaginary_wavenumber_cm⁻¹": 65, "zero-point_change_eV": 0.07, "prefactor_THz": {"100 °C": 0.79, "250 °C": 1.2, "400 °C": 1.5}}], "rates": {"100 °C": {"prefactor_THz": 5.1, "log10_of_the_rate_per_second": {"r²SCAN": -7.1, "HSE06": -4.2, "DD-PBE0": -3.5, "HISS": -0.2, "HSE06, relaxed": -5.1}, "range_in_decades": 6.9}, "250 °C": {"prefactor_THz": 7.8, "log10_of_the_rate_per_second": {"r²SCAN": -1.3, "HSE06": 0.8, "DD-PBE0": 1.3, "HISS": 3.6, "HSE06, relaxed": 0.2}, "range_in_decades": 5.0}, "400 °C": {"prefactor_THz": 9.3, "log10_of_the_rate_per_second": {"r²SCAN": 1.8, "HSE06": 3.5, "DD-PBE0": 3.9, "HISS": 5.7, "HSE06, relaxed": 3.0}, "range_in_decades": 3.9}}, "notes": ["Its rates count the other saddle given too, while the barrier and the prefactor beside them are those of r²SCAN's highest alone. A height over it is from single points at both saddles, as the search left them, with spin tested only at a narrow gap. Relaxed HSE06 takes HSE06's."]}]}, {"charge": "0", "start": {"vacant_O_site_in_the_perfect_film": {"its_metals_(and_how_many_O_each_has)": "Ga at 1.86 Å (4 O), Ga at 2.06 Å (6 O), In at 2.20 Å (5 O), In at 2.23 Å (5 O)", "Bader_charge_e": -1.3, "electron's_potential_energy_over_the_mean_at_O_eV": -0.7}, "trapped_electrons": {"of_the_highest_filled_level": "Ga with 3 O has 20% (and gains 0.74 e), In with 4 O has 11% (and gains 0.33 e), In with 4 O has 5% (and gains 0.17 e)", "closest_of_those_metals": "Ga–In at 3.07 Å, against 3.48 in the perfect film"}}, "search": "13 relaxations at neighbouring places, 15 NEBs and 18 saddles", "ionising": "It can give electrons to the conduction band. In r²SCAN the lowest such way found has its top 0.43 eV over the start. That is only an upper bound, and has no rate, since the band lies well over its true edge at this k-point. That way is lower than any hop that was found at this charge, so in r²SCAN it would probably ionise first.", "hops": [{"hop": "the vacancy moves", "saddles_on_the_way": 1, "film's_change": {"furthest_move": "O by 2.47 Å", "move_over_0.5_Å": "1 O", "bonds_broken": "2 In–O", "bonds_made": "1 In–O and 1 Ga–O"}, "saddle": {"its_unstable_mode_moves_most": "O", "moving_O's_metals": "Ga at 1.89 Å (5 O), In at 2.06 Å (5 O), In at 2.24 Å (5 O)", "atoms_within_3.5_Å_of_the_moving_O_xyz": "O 0.00 0.00 0.00; Ga -0.83 0.13 -1.70; In 1.63 0.91 0.86; In 0.16 -2.23 -0.02; O -1.55 -1.72 -1.21; O -1.06 -1.99 1.68; O -0.26 1.91 -2.15; O 1.50 -0.40 2.50; Ga -0.27 -0.84 2.85; Ga 2.47 -0.24 -1.92; O 3.26 -0.32 -0.06; O -2.62 0.90 -1.82; O -0.32 -0.71 -3.32; In -2.91 -1.78 0.62; O 2.06 2.80 0.18", "imaginary_wavenumber_cm⁻¹": 64}, "end": {"trapped_electrons": {"of_the_highest_filled_level": "In with 3 O has 19% (and gains 0.58 e), In with 4 O has 18% (and gains 0.55 e)", "closest_of_those_metals": "In–In at 2.85 Å, against 3.62 in the perfect film"}, "metals_about_the_emptied_site": "In2Ga"}, "end_over_the_start_eV": {"r²SCAN": -1.22, "HSE06": -1.38, "DD-PBE0": -1.44, "HISS": -1.66, "HSE06, relaxed": -1.38}, "barrier_eV": {"r²SCAN": 1.02, "HSE06": 1.23, "DD-PBE0": 1.31, "HISS": 1.47}, "barrier's_range_across_methods": {"eV": 0.45, "percent_of_their_mean": 36}, "zero-point_change_eV": -0.04, "rates": {"100 °C": {"prefactor_THz": 21.0, "log10_of_the_rate_per_second": {"HSE06": -3.2, "DD-PBE0": -4.3, "HISS": -6.5}, "range_in_decades": 3.2}, "250 °C": {"prefactor_THz": 19.0, "log10_of_the_rate_per_second": {"HSE06": 1.5, "DD-PBE0": 0.7, "HISS": -0.8}, "range_in_decades": 2.3}, "400 °C": {"prefactor_THz": 18.0, "log10_of_the_rate_per_second": {"HSE06": 4.1, "DD-PBE0": 3.5, "HISS": 2.3}, "range_in_decades": 1.8}}, "notes": ["At the saddle, in r²SCAN and relaxed HSE06, the highest filled level lies over the conduction edge or within 0.3 eV of it, so in a larger cell the band may take its electrons.", "At the saddle, relaxing in HSE06 led to another structure, with a move of 0.9 Å, so that has no value."]}]}], "note_on_the_runs": "A run of rough relaxations has up to four, with the time of all and the steps of the longest.", "run_times": ["rough r²SCAN relaxations of a search, in our DFT code, 14 runs (173 atoms): 67 to 1,110 s each on 4 vCPUs (AMD EPYC, AMD EPYC 9755, Intel Xeon).", "rough r²SCAN bands, with their saddles and descents, in our DFT code, 48 runs (173 atoms): 127 to 3,545 s each on 8 vCPUs (AMD EPYC, AMD EPYC 9755, Intel Xeon).", "rough r²SCAN bands, with their saddles and descents, in our DFT code, 44 runs (173 atoms): 170 to 5,188 s each on 4 vCPUs (AMD EPYC, Intel Xeon).", "a rough r²SCAN saddle and its descents, in our DFT code, 2 runs (173 atoms): 300 to 308 s each on 4 vCPUs (AMD EPYC).", "r²SCAN saddle search and single point, in our DFT code, 5 runs (173 atoms): 263 to 593 s each on 8 vCPUs (AMD EPYC, AMD EPYC 9755, Intel Xeon).", "single points in HSE06, DD-PBE0, HISS, with the search for lower states, in our DFT code, 8 runs (173 atoms): 39 to 138 s each on one H100.", "HSE06 saddle search and single point, in our DFT code, 4 runs (173 atoms): 34 to 74 s each on one H100.", "r²SCAN relaxation and single point, in our DFT code, 4 runs (173 atoms): 186 to 549 s each on 8 vCPUs (AMD EPYC, AMD EPYC 9755, Intel Xeon).", "HSE06 relaxation and single point, in our DFT code, 4 runs (173 atoms): 23 to 32 s each on one H100.", "the whole cell's rough r²SCAN force constants, by finite differences, in our DFT code, 11 runs (173 atoms): 182 to 237 s each on one H100.", "single points in r²SCAN, HSE06, DD-PBE0, HISS, with the search for lower states, in our DFT code, 8 runs (173 atoms): 46 to 76 s each on one H100."]}